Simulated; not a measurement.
{"series": "Adsorption of BCl3 on monoclinic HfO₂(001)", "what_changes": "how the surface is ended", "about": "These values are gathered from the members' own records, and the series may have further members that aren't given here. A pair of members is compared in the methods that have both. The methods disagree on it if two put it in opposite orders, each by more than any stated margin, and it's otherwise too close to tell if one is within that margin. Signs are counted likewise. A percentage is null where the mean size is within the margin. Agreement between methods doesn't show that they're right.", "quantities": [{"quantity": "adsorption energy, in eV", "methods_and_checks": ["Plane-wave PAW DFT, with one adsorbate in a periodic slab's cell. A learned potential proposed the poses, r²SCAN+rVV10 relaxed the best, and the other functionals took its lowest structure, which they relaxed again on metals and left as it was elsewhere, so another form may be lower in them. Each value is for the lowest structure found in which the adsorbate stays whole, counted from the clean slab and the free adsorbate, and is negative for binding. A member that reacted in every start, or in effect in its lowest structure, is missing. Reactions weren't searched for and no barrier was calculated, so a member with no remark on a lower product may be only metastable too. Members can also differ in their cell, as each one's coverage shows, and unlike surfaces in their slab's thickness and in how fully they're ended."], "members": [{"member": "bare monoclinic HfO₂(001)", "note": "0.9 per nm²; B bonded to the surface's O at 1.39 Å, with 1 Hf–O bond of the slab opened; counted from a metastable form of the clean slab; the search also met a lower product of a reaction, at -4.66 eV in r²SCAN+rVV10; its class is unchecked against measurements", "r²SCAN+rVV10": -3.03, "rev-vdW-DF2": -2.56, "RPBE-D3": -2.11, "HSE06-D3": -3.15, "ωB97M-V": -3.11}, {"member": "fluorinated monoclinic HfO₂(001), with 7.6 bridging F per nm²", "note": "0.9 per nm²; Cl bonded to the surface's Hf at 2.55 Å, with 1 B–Cl bond much stretched; counted from a metastable form of the clean slab; its class is unchecked against measurements; its own record has a doubt", "r²SCAN+rVV10": -1.46, "rev-vdW-DF2": -1.17, "RPBE-D3": -0.91, "HSE06-D3": -1.55, "ωB97M-V": -1.57}, {"member": "aminated monoclinic HfO₂(001), with 3.8 bridging NH₂ and 3.8 bridging OH per nm²", "note": "0.9 per nm²; B bonded to the surface's O at 1.42 Å, hydrogen-bonded; counted from a metastable form of the clean slab; its class is unchecked against measurements", "r²SCAN+rVV10": -1.65, "rev-vdW-DF2": -1.38, "RPBE-D3": -1.26, "HSE06-D3": -1.82, "ωB97M-V": -1.76}, {"member": "hydroxylated monoclinic HfO₂(001), with 7.6 bridging OH per nm²", "note": "0.9 per nm²; B bonded to the surface's O at 1.41 Å, hydrogen-bonded; its class is unchecked against measurements", "r²SCAN+rVV10": -2.03, "rev-vdW-DF2": -1.75, "RPBE-D3": -1.5, "HSE06-D3": -2.18, "ωB97M-V": -2.11}], "agreement": {"margin": 0.05, "all methods": {"on_each_member's_sign": {"agree": 4, "disagree": 0}, "on_each_pair's_order": {"agree": 6, "disagree": 0}}, "rev-vdW-DF2 against r²SCAN+rVV10": {"on_each_member's_sign": {"agree": 4, "disagree": 0}, "on_each_pair's_order": {"agree": 6, "disagree": 0}, "mean_difference": 0.327, "mean_absolute_difference_as_percent_of_the_mean_size": 16.0, "mean_absolute_difference_in_changes_between_members_as_percent_of_their_mean_size": 12.0}, "RPBE-D3 against r²SCAN+rVV10": {"on_each_member's_sign": {"agree": 4, "disagree": 0}, "on_each_pair's_order": {"agree": 6, "disagree": 0}, "mean_difference": 0.597, "mean_absolute_difference_as_percent_of_the_mean_size": 29.3, "mean_absolute_difference_in_changes_between_members_as_percent_of_their_mean_size": 31.6}, "HSE06-D3 against r²SCAN+rVV10": {"on_each_member's_sign": {"agree": 4, "disagree": 0}, "on_each_pair's_order": {"agree": 6, "disagree": 0}, "mean_difference": -0.133, "mean_absolute_difference_as_percent_of_the_mean_size": 6.5, "mean_absolute_difference_in_changes_between_members_as_percent_of_their_mean_size": 5.3}, "ωB97M-V against r²SCAN+rVV10": {"on_each_member's_sign": {"agree": 4, "disagree": 0}, "on_each_pair's_order": {"agree": 6, "disagree": 0}, "mean_difference": -0.095, "mean_absolute_difference_as_percent_of_the_mean_size": 4.7, "mean_absolute_difference_in_changes_between_members_as_percent_of_their_mean_size": 2.4}}}]}